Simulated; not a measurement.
{"material": "Pnma Pt₂Ge₃(100) on P6₃/mmc Sc₂O₂S(0001)", "family": "metals on semiconductors and insulators", "design": {"substrate": "Sc2O2S", "film": "Pt2Ge3", "fit": 1}, "method": "One abrupt interface between two stoichiometric slabs in vacuum, at 0 K, with the film strained to the substrate. Indices are on the axes of each space group's standard setting. Each crystal was relaxed beforehand in r²SCAN+rVV10 in VASP. The learned potential PET-MAD ranked its faces and endings, and with D3 chose the arrangement, and but for magnetic metals and some other magnets set the film's thinning and inner displacements and each slab's far face, which DFT holds as they are. r²SCAN+rVV10 in our DFT code (PAW, 480 eV, dipole correction) relaxed up to 6 Å on each side of the interface, and the same atoms of each slab alone, for up to three pairs of endings. The values are those of the pair with the highest work of separation less the cost of its two cuts, which is the potential's less what the bare slabs gain in DFT. Band edges are those of the unstrained bulk crystals in HSE06, plus any spin–orbit shift from r²SCAN in VASP, lined up by the atoms' potentials in each slab's middle, and followed to the interface along any field there.", "check_against_measurements": {"summary": "The barriers were compared with published measurements on 249 pairs, whatever face was measured and with a pair's two barriers related by its measured gap, and were 0.45 eV off for electrons and 0.53 for holes (root mean square), with the largest misses on wide gaps. Their differences between two substrates under one metal beat predicting none, though for electrons only narrowly without the gaps of over 5 eV, but those between two metals on one substrate didn't: they were 0.44 eV off against 0.38, though 70% of those measured at 0.2 eV or more had the right sign. The works were compared with those of 62 pairs, mostly from liquid drops on ceramics or glass and then raised by 28% (the median by which the solid metals' calculated surface energies exceed their liquids' measured surface tensions), and were 0.76 J/m² too high on average, most of all on nitrides, SiC and diamond, and their differences were worse than predicting none (1.04 against 0.54 J/m²). The dipole is unchecked. Where two metals' barriers were calculated to differ by 0.65 eV or more, the measured difference was typically a third of that, so a ranking of metals is the calculation's, and may not hold in real contacts. The 25 electron barriers that were calculated at 0.6 eV or less, with 1.5 eV or more for holes, were 0.5 eV too low on average. About a fifth of the library was added after this comparison: most of its magnets, ordered alloys and semimetals, every crystal of over 24 atoms, and those with Pr, Nd or a noble gas. Eleven electron barriers with those metals, seven of them Cr's, were then 0.77 eV off, or 0.43 without Cr on BN, which was 2.2 eV too low. Three more were stopped unfinished.", "properties": {"electron barrier": {"bar": "missed, with an error in a change of substrate of 0.63 eV, against a bar of 0.40 and 1.31 for predicting no change", "least_change_taken_as_resolved": "0.65 eV"}, "hole barrier": {"bar": "missed, with an error in a change of substrate of 0.80 eV, against a bar of 0.40 and 1.71 for predicting no change", "least_change_taken_as_resolved": "0.8 eV"}}, "failed": {"a barrier's change between two metals on one substrate": "an error of 0.44 eV, against a bar of 0.40 and 0.38 for predicting no change", "work of separation": "an error in a change of 1.04 J/m², against a bar of 0.45 and 0.54 for predicting no change"}}, "known_limit": "Against measurements of liquid metals on crystals with a gap, this method's works of separation did worse than predicting no change. They are those of ideal, clean faces, and can be many times the measured ones, above all on diamond, SiC and nitrides.", "warnings": ["Nothing tests how far the two crystals would react in time, or whether this interface could be grown. Other faces, endings or oxygen contents can give very different values."], "substrate": {"formula": "Sc2O2S", "space_group": "P6_3/mmc", "lattice_lengths_A": [3.527, 3.527, 12.538], "face": "(0001)", "cells_in_the_ending": 1, "outer_planes_before_relaxing": "O, Sc at 0.5 Å, S at 2.3 Å", "on_the_relaxed_bare_face": "each element's outermost atom lies at a depth of 0.0 Å for O, 0.6 Å for Sc and 2.4 Å for S", "hse06_gap_eV": 3.24, "r2scan_rvv10_gap_without_spin_orbit_coupling_eV": 2.39, "spin_orbit_coupling_included": false, "bare_ionisation_energy_eV": 6.01, "bare_electron_affinity_eV": 2.77}, "film": {"formula": "Pt2Ge3", "space_group": "Pnma", "lattice_lengths_A": [16.372, 3.434, 6.205], "face": "(100)", "cells_in_the_ending": 1, "outer_planes_before_relaxing": "Pt, Ge at 1.0 Å, Ge at 1.6 Å, Pt at 2.6 Å", "on_the_relaxed_bare_face": "each element's outermost atom lies at a depth of 0.0 Å for Pt and 0.7 Å for Ge", "note": "The lattice lengths are the unstrained crystal's, and the bare levels the strained film's.", "bare_work_function_eV": 4.7}, "fit": "1 cell of Pt₂Ge₃(100) on 2 of Sc₂O₂S(0001), with [010] along [11-20], in 21.6 Å² and 50 atoms; the film is strained by +2.7% and −1.5% in the plane and −0.3% along its normal", "values": {"electron_barrier_eV": 1.39, "hole_barrier_eV": 1.85, "work_of_separation_J_per_m2": 0.97, "shortest_distance_across_A": 2.14, "interface_dipole_eV": 0.54}, "standard_errors": {}, "definitions": {"electron_barrier_eV": "The substrate's conduction edge less the Fermi level.", "hole_barrier_eV": "The Fermi level less the substrate's valence edge.", "work_of_separation_J_per_m2": "The energy to part the interface into two relaxed slabs, with the film still strained.", "shortest_distance_across_A": "The shortest distance between an atom of the substrate and one of the film.", "interface_dipole_eV": "How far joining raises the film's levels against the substrate's, from where a common vacuum level puts them."}, "search": ["the learned potential PET-MAD, with D3's dispersion, relaxed 32 placings of 2 pairs of endings, and has a work of separation of 0.99 J/m² for this one", "Sc₂O₂S ends, before relaxing and in one cell of its face, in O, Sc at 0.5 Å, S at 2.3 Å", "Pt₂Ge₃ ends, before relaxing and in one cell of its face, in Pt, Ge at 1.0 Å, Ge at 1.6 Å, Pt at 2.6 Å"], "other_endings": ["in the same DFT with Pt₂Ge₃ ending in Ge, Ge at 0.7 Å, Pt₂ at 1.8 Å, Ge at 3.0 Å, which ranks 0.42 J/m² behind: electron barrier 2.25 eV, hole barrier 0.99 eV, dipole −0.21 eV and work of separation 0.55 J/m², with a bare work function of 4.81 eV for Pt₂Ge₃ and Ge–Sc nearest across (its joined cell's furthest atom, of Ge, moved 0.11 Å)"], "bonding": "shortest distance across 2.14 Å (Pt–O, the film's atom first); contacts within 1.17 times their covalent radii and 0.7 Å of both atoms' shortest: Pt–O 4.6 per nm² at 2.14 Å", "structure": {"cell_A": [[3.527, 0.0, 0.0], [0.0, 6.11, 0.0], [0.0, 0.0, 48.0]], "symbols": "O Sc S Sc O O Sc S Sc O O Sc S Sc O O Sc S Sc O O Sc S Sc O O Sc S Sc O Ge Ge Pt Pt Ge Ge Pt Ge Ge Pt Ge Ge Pt Pt Ge Ge Pt Ge Ge Pt", "substrate_atoms": 30, "positions_from_the_learned_potential_A": [[3.52, 2.04, 6.74], [1.76, 1.02, 7.32], [3.52, 6.11, 9.1], [1.76, 1.02, 10.89], [3.52, 2.04, 11.4], [1.76, 1.02, 13.03], [-0.0, 2.04, 13.56], [0.0, 0.0, 15.35], [-0.0, 2.04, 17.14], [1.76, 1.02, 17.67], [0.0, 2.03, 19.31], [1.76, 1.02, 19.78], [0.0, 6.1, 21.61], [1.77, 0.97, 23.34], [0.0, 2.01, 23.89], [1.76, 5.09, 6.74], [3.52, 4.07, 7.32], [1.76, 3.05, 9.1], [3.52, 4.07, 10.89], [1.76, 5.09, 11.4], [3.53, 4.07, 13.03], [1.76, 5.09, 13.56], [1.76, 3.05, 15.35], [1.76, 5.09, 17.14], [3.53, 4.07, 17.67], [1.76, 5.09, 19.31], [0.0, 4.07, 19.79], [1.76, 3.06, 21.62], [0.0, 4.11, 23.39], [1.77, 5.11, 23.95], [0.03, 5.99, 41.26], [1.79, 3.02, 40.56], [1.79, 5.37, 39.54], [0.03, 1.64, 39.4], [0.03, 3.89, 38.32], [1.79, 1.0, 37.67], [1.79, 4.76, 36.67], [1.79, 2.49, 35.66], [0.02, 5.54, 35.12], [0.02, 1.71, 34.09], [0.02, 4.06, 33.11], [1.79, 0.85, 32.47], [1.79, 4.69, 31.42], [0.02, 2.29, 31.21], [0.03, 0.01, 30.16], [1.79, 2.91, 29.53], [1.79, 5.25, 28.5], [1.79, 1.44, 27.53], [0.02, 4.36, 27.01], [0.02, 2.16, 26.06]], "relaxed_positions_A": [[3.52, 2.04, 6.74], [1.76, 1.02, 7.32], [3.52, 6.11, 9.1], [1.76, 1.02, 10.89], [3.52, 2.04, 11.4], [1.76, 1.02, 13.03], [0.0, 2.04, 13.56], [0.0, 0.0, 15.35], [0.0, 2.04, 17.14], [1.76, 1.02, 17.67], [0.0, 2.04, 19.3], [1.76, 1.02, 19.81], [0.0, 6.11, 21.6], [1.77, 0.98, 23.36], [0.0, 2.02, 23.85], [1.76, 5.09, 6.74], [3.52, 4.07, 7.32], [1.76, 3.05, 9.1], [3.52, 4.07, 10.89], [1.76, 5.09, 11.4], [3.53, 4.07, 13.03], [1.76, 5.09, 13.56], [1.76, 3.05, 15.35], [1.76, 5.09, 17.14], [3.53, 4.07, 17.67], [1.76, 5.1, 19.3], [0.0, 4.07, 19.82], [1.77, 3.07, 21.61], [0.0, 4.13, 23.44], [1.77, 5.13, 23.93], [0.02, 5.95, 41.21], [1.78, 2.98, 40.51], [1.79, 5.33, 39.48], [0.02, 1.6, 39.35], [0.02, 3.85, 38.27], [1.78, 0.96, 37.62], [1.78, 4.72, 36.62], [1.78, 2.45, 35.61], [0.02, 5.5, 35.06], [0.01, 1.67, 34.04], [0.02, 4.03, 33.06], [1.78, 0.81, 32.41], [1.78, 4.65, 31.36], [0.02, 2.26, 31.15], [0.02, -0.01, 30.09], [1.78, 2.85, 29.45], [1.78, 5.2, 28.45], [1.78, 1.35, 27.44], [0.02, 4.36, 26.89], [0.01, 2.13, 25.99]], "largest_force_eV_per_A": 0.039}, "run_times": ["structure search with the learned potential PET-MAD and D3 (50 atoms): 109 s on 16 vCPUs (AMD EPYC).", "r²SCAN+rVV10 potentials and edges of a bulk crystal in our DFT code (10 atoms): 7 s on 16 vCPUs (Intel Xeon).", "HSE06 band edges of a bulk crystal in our DFT code (10 atoms): 10 s on 16 vCPUs (AMD EPYC).", "r²SCAN+rVV10 relaxation of a slab in our DFT code, 5 runs (20 to 50 atoms): 17 to 235 s each on 16 vCPUs (AMD EPYC, Intel Xeon).", "r²SCAN+rVV10 single point of a slab in our DFT code, 5 runs (20 to 50 atoms): 19 to 119 s each on 16 vCPUs (AMD EPYC)."]}